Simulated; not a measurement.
{"property": "energy of slip along a plane", "host": "InAs", "host_structure": "zinc-blende", "slip": "slip by 1/2[1 -1 0] on (1 1 1), in the shuffle set", "condition": "2×10²⁰ free electrons per cm³", "series": ["The slip by 1/2[1 -1 0] on (1 1 1), in the shuffle set in zinc-blende InAs, by free carriers"], "definition": "It's the generalised stacking-fault energy: the excess over the perfect crystal, for each unit of area, as the crystal above a plane slips on that below. Its highest value is the unstable fault energy, and isn't a dislocation's Peierls barrier. On the straight path the atoms and the cell relax only along the normal. Its second half mirrors its first. On the free path they also relax sideways, at right angles to the vector. No atom relaxes along the vector, and the plane keeps its smallest cell, so a lower route may exist. The carriers have a uniform background of opposite charge in place of dopants, in the neutral crystal's lattice. The smearing weakens their binding, and a deep level can draw only on the carriers of this short cell.", "method": "r²SCAN, with plane waves and PAW, in a leaning periodic cell of 12 atoms with no vacuum, and one slip plane in its 21 Å. The learned potential PET-MAD mapped 165 shifts, up to 1.5 Å to either side of the straight path, in the unstrained neutral crystal. Its lowest route gave the free path's starts. The plane waves faded out smoothly about a cutoff of 390 eV, with Gaussian smearing of 0.1 eV, and energies are taken to zero width. It was relaxed on 9×9×1 (generalised) k-points, and its energy is on 19×19×2 (generalised). The DFT code's search for lower electronic states ran on each final structure, and included magnetic ones. HSE06, PBEsol and LDA repeated the highest points as single points on r²SCAN's structures, at 300, 300 and 300 eV. The structures were scaled by 0.996 for PBEsol and 0.986 for LDA, which brings the pure host to that functional's own volume. HSE06 took the coarser mesh, and its energies add r²SCAN's change from that to the finer one. There is no spin–orbit coupling, and no vibration or temperature. Neighbours are listed out to 3.23 Å, or to 1.22 times the nearest one's distance if that is more.", "known_errors": "The energy of slip hasn't been checked against measurements. Cells half as long again moved six curves' tops by 0.3% on average. A search on a wider grid, with about four times the points, found no lower unbroken path for any of 20 curves drawn at random. The effect of strain or of carriers hasn't been checked against measurements.", "doubts": ["Some of these results are doubtful; see the notes after them."], "geometry_r2SCAN": {"vector_in_the_printed_cells_ang": [2.16, -3.741, 0.0], "its_length_ang": 4.32, "gap_between_the_atomic_planes_ang": 2.645}, "straight_path": {"highest_energy_mJ_per_m2": {"r2SCAN": 847, "HSE06": 883, "PBEsol": 722, "LDA": 752}, "agreement": "The methods agree on the sign. They span 161, or 20% of their mean size.", "its_share_of_the_vector": 0.5, "steepest_slope_r2SCAN_GPa": 6.57, "curve_r2SCAN": {"share_of_the_vector": [0.062, 0.125, 0.188, 0.25, 0.312, 0.375, 0.438, 0.5], "energy_mJ_per_m2": [19.0, 76.1, 171, 304, 467, 642, 788, 847], "restoring_stress_GPa": [1.41, 2.83, 4.24, 5.55, 6.46, 6.29, 4.11, 0.0], "expansion_along_the_normal_ang": [-0.01, -0.02, -0.02, -0.03, -0.03, -0.04, -0.03, -0.03], "shortest_distance_across_the_plane_ang": ["In–As 2.65", "In–As 2.66", "In–As 2.69", "In–As 2.73", "In–As 2.80", "In–As 2.89", "In–As 3.02", "In–As 3.19"]}, "at_the_highest_point_r2SCAN": {"on_the_coarser_mesh_mJ_per_m2": 831, "nearest_inequivalent_atoms": [{"element": "In", "height_ang": -4.8, "neighbours_ang": "3 As at 2.648, 1 As at 2.656", "bader_charge_e": 0.81}, {"element": "As", "height_ang": -2.14, "neighbours_ang": "1 In at 2.656, 3 In at 2.677", "bader_charge_e": -0.78}, {"element": "In", "height_ang": -1.17, "neighbours_ang": "3 As at 2.677, 2 As at 3.187", "bader_charge_e": 0.86}, {"element": "As", "height_ang": 1.17, "neighbours_ang": "3 In at 2.699, 2 In at 3.187", "bader_charge_e": -0.9}, {"element": "In", "height_ang": 2.2, "neighbours_ang": "1 As at 2.656, 3 As at 2.699", "bader_charge_e": 0.79}, {"element": "As", "height_ang": 4.86, "neighbours_ang": "3 In at 2.643, 1 In at 2.656", "bader_charge_e": -0.84}], "cell_ang": [[4.32, 0.0, 0.0], [2.16, 3.741, 0.0], [-1.08, 1.871, 21.136]], "atoms_ang": ["As 2.160 3.741 1.340", "In 2.160 1.247 2.222", "As 2.160 1.247 4.868", "In 4.320 2.494 5.759", "As 4.320 2.494 8.416", "In 2.160 3.741 9.388", "As 3.240 1.871 11.731", "In 1.080 3.118 12.763", "As 1.080 3.118 15.419", "In 3.240 4.365 16.294", "As 3.240 4.365 18.947", "In 3.240 1.871 19.828"]}}, "free_path": {"highest_energy_mJ_per_m2": {"r2SCAN": 748, "HSE06": 792, "PBEsol": 629, "LDA": 652}, "agreement": "The methods agree on the sign. They span 163, or 23% of their mean size.", "its_share_of_the_vector": 0.5, "curve_r2SCAN": {"share_of_the_vector": [0.062, 0.125, 0.188, 0.25, 0.312, 0.375, 0.438, 0.5, 0.562, 0.625, 0.688, 0.75, 0.812, 0.875, 0.938], "energy_mJ_per_m2": [19.0, 75.6, 168, 294, 442, 592, 706, 748, 706, 592, 442, 294, 168, 75.6, 19.0], "restoring_stress_GPa": [1.41, 2.79, 4.08, 5.17, 5.71, 5.13, 3.04, 0.0, -3.04, -5.13, -5.71, -5.17, -4.08, -2.79, -1.41], "expansion_along_the_normal_ang": [-0.01, -0.02, -0.03, -0.04, -0.07, -0.11, -0.14, -0.15, -0.14, -0.11, -0.07, -0.04, -0.03, -0.02, -0.01], "move_to_the_side_ang": [-0.01, -0.05, -0.11, -0.18, -0.31, -0.46, -0.61, -0.66, -0.61, -0.46, -0.31, -0.18, -0.11, -0.05, -0.01], "shortest_distance_across_the_plane_ang": ["In–As 2.65", "In–As 2.67", "In–As 2.69", "In–As 2.73", "In–As 2.78", "In–As 2.87", "In–As 2.98", "In–As 3.15", "In–As 2.98", "In–As 2.87", "In–As 2.78", "In–As 2.73", "In–As 2.69", "In–As 2.67", "In–As 2.65"]}, "at_the_highest_point_r2SCAN": {"on_the_coarser_mesh_mJ_per_m2": 732, "nearest_inequivalent_atoms": [{"element": "In", "height_ang": -4.72, "neighbours_ang": "2 As at 2.646, 2 As at 2.652", "bader_charge_e": 0.82}, {"element": "As", "height_ang": -2.08, "neighbours_ang": "1 In at 2.632, 1 In at 2.651, 2 In at 2.692", "bader_charge_e": -0.78}, {"element": "In", "height_ang": -1.12, "neighbours_ang": "1 As at 2.632, 2 As at 2.692, 2 As at 3.146", "bader_charge_e": 0.87}, {"element": "As", "height_ang": 1.12, "neighbours_ang": "1 In at 2.658, 2 In at 2.729, 2 In at 3.146", "bader_charge_e": -0.91}, {"element": "In", "height_ang": 2.17, "neighbours_ang": "1 As at 2.653, 1 As at 2.658, 2 As at 2.729", "bader_charge_e": 0.8}, {"element": "As", "height_ang": 4.82, "neighbours_ang": "3 In at 2.644, 1 In at 2.653", "bader_charge_e": -0.84}], "cell_ang": [[4.32, 0.0, 0.0], [2.16, 3.741, 0.0], [-1.653, 1.54, 21.015]], "atoms_ang": ["As 2.346 3.849 1.401", "In 2.346 1.355 2.285", "As 2.370 1.368 4.929", "In 4.535 2.618 5.821", "As 4.347 2.510 8.463", "In 2.150 3.735 9.421", "As 2.818 1.627 11.659", "In 0.614 2.849 12.707", "As 0.699 2.898 15.358", "In 2.859 4.145 16.236", "As 2.858 4.144 18.886", "In 2.858 1.650 19.770"]}}, "perfect_crystal_r2SCAN": {"space_group": "F-43m (216)", "unstrained_cell_to_which_the_indices_refer": {"a_ang": 6.109, "b_ang": 6.109, "c_ang": 6.109, "alpha": 90.0, "beta": 90.0, "gamma": 90.0}, "bulk_modulus_at_fixed_shape_and_sites_GPa": 57, "unstrained_gap_eV": 0.09, "atoms": [{"element": "As", "neighbours_ang": "4 In at 2.645", "bader_charge_e": -0.85}, {"element": "In", "neighbours_ang": "4 As at 2.645", "bader_charge_e": 0.84}]}, "notes_on_the_results": {"doubts": ["In HSE06 the DFT code warned of gap_may_close. That is a numerical caution on a cell with little or no gap, and not a finding."]}, "run_times": ["r²SCAN relaxation of the perfect crystal, in the DFT code (2 atoms): 10 s on 8 vCPUs (AMD EPYC).", "a search of paths of slip on the learned potential PET-MAD (8 atoms): 21 s on 16 vCPUs (Intel Xeon).", "r²SCAN single points of the perfect crystal, in the DFT code (12 atoms): 61 s on 8 vCPUs (AMD EPYC).", "r²SCAN relaxations and single points along a slip, in the DFT code, 3 runs (12 atoms): 151 to 1,581 s each on 16 vCPUs (AMD EPYC, Intel Xeon, Intel Xeon 6975P-C).", "HSE06 single points on r²SCAN's structures, in the DFT code (12 atoms): 432 s on 16 vCPUs (AMD EPYC 9755).", "PBEsol search for the perfect crystal's volume, in the DFT code (2 atoms): 4 s on 8 vCPUs (AMD EPYC).", "PBEsol single points on r²SCAN's structures, in the DFT code (12 atoms): 129 s on 16 vCPUs (AMD EPYC).", "LDA search for the perfect crystal's volume, in the DFT code (2 atoms): 4 s on 8 vCPUs (AMD EPYC).", "LDA single points on r²SCAN's structures, in the DFT code (12 atoms): 184 s on 16 vCPUs (Intel Xeon)."]}